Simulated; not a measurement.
{"formula": "Mg3MnN3", "space_group": "Cmcm", "property": "magnetic ground state among collinear orders", "method": {"name": "r²SCAN", "program": "dft", "known_error": "On insulators without a U in our tests, it told rightly whether a magnet has a net moment or is an antiferromagnet in 124 of 135, missed measured ordered moments by 0.4 μB on average, and gave an order to 9 of 22 that really have none. Its competing phases and elements may have used one too. Put on one zero, their energies agreed within 0.13 meV per atom in nine of ten, but about one magnetic run in fifty ended in another state."}, "notes": ["The moments are spins alone, and a site's is that within a sphere whose radius is about 0.4 of its atom's shortest bond."], "caution": "Some of these results are doubtful; see the notes after them.", "values": {"magnetic_order": "antiferromagnetic", "kind_of_order_is_decided_in_this_method": true, "net_moment_μB_per_formula_unit": 0.0, "site_moments_μB": {"Mn": [1.61, -1.61]}, "list_of_orders": [{"order": "the ground state's order (spins opposed in none of the Mn–Mn pairs at 4.32 Å, all at 4.35 Å, all at 4.56 Å and none at 6.19 Å)", "energy_meV_per_magnetic_atom": -28}, {"order": "spins opposed in all of the Mn–Mn pairs at 4.32 Å, half at 4.35 Å, half at 4.56 Å and half at 6.19 Å", "energy_meV_per_magnetic_atom": -21}, {"order": "spins opposed in all of the Mn–Mn pairs at 4.32 Å, half at 4.35 Å, half at 4.56 Å and all at 6.19 Å", "energy_meV_per_magnetic_atom": -21}, {"order": "spins opposed in all of the Mn–Mn pairs at 4.32 Å, half at 4.35 Å, half at 4.56 Å and none at 6.19 Å", "energy_meV_per_magnetic_atom": -20}, {"order": "parallel spins", "energy_meV_per_magnetic_atom": 0}]}, "structure": {"cell": {"a": 7.752, "b": 9.628, "c": 4.32}, "sites": [["Mg", "4c", 0, 0.1055, 0.25], ["Mg", "8g", 0.2221, 0.3899, 0.25], ["Mn", "4c", 0, 0.6962, 0.25], ["N", "4c", 0, 0.8815, 0.25], ["N", "8g", 0.204, 0.617, 0.25]], "relaxed_in": "r²SCAN", "starting_structure": "a guess, made by putting other elements into another crystal's structure, and relaxing or resizing it with learned potentials"}, "ground_state": {"method": "r²SCAN", "program": "dft", "energy_above_hull_meV_per_atom": 83}, "notes_on_the_results": {"notes": ["By their coarse meshes of k-points, the list's energies can be several meV off.", "Learned potentials relaxed some other structures of this formula and put them higher, and DFT didn't calculate them, so one may still be lower.", "Spins are parallel out to 4.32 Å, and opposed in all of the Mn–Mn pairs at 4.35 Å and in all at 4.56 Å. The spins form alternating (110) layers, 2.4 to 3.7 Å apart.", "This is the lowest state found from ten collinear starts. The list's distances and energies, per Mn, are from rougher runs with fewer k-points, on the structure relaxed from parallel spins. With the two compared states relaxed and with the full k-points, this state lies 28 meV per Mn below parallel spins. The list leaves out further states, from −18.3 up.", "Without a U, the gap in r²SCAN of a compound with moments on an open d shell can be several times too narrow."]}}